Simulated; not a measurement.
{"formula": "ScVSb", "space_group": "Pnma", "property": "magnetocrystalline anisotropy and orbital moments", "method": {"name": "r²SCAN with spin–orbit coupling, in the projected form, by second variation, summed by tetrahedra, without the spins' canting", "program": "dft", "known_error": "On 20 ferromagnetic metals in our tests, given their measured structures and orders, it had the measured easy direction for 16 and the anisotropy constant within a factor of two for 10, but another order can reverse its sign. r²SCAN has no unique form for spins that can tilt. On 60 random magnets with small cells, in the DFT code but with smearing, older PAW data and coarser k-meshes, the spin–orbit part in its multicollinear form, which we trust less, differed from the projected form's by a median of 21%, and had the other sign for 6."}, "notes": ["The anisotropy is for 0 K, and includes the dipolar energy. We haven't tested the orbital moments against measurements.", "The remaining notes are on the crystal's structure and ground state.", "r²SCAN's large moments on V made several metals' volumes over 5% too large in our tests."], "caution": "The crystal's structure or ground state is in some doubt; see the notes after the results.", "structure": {"cell": {"a": 7.047, "b": 4.171, "c": 8.294}, "sites": [["Sc", "4c", 0.055, 0.25, 0.1702], ["V", "4c", 0.1115, 0.25, 0.5371], ["Sb", "4c", 0.2397, 0.25, 0.8551]], "relaxed_in": "r²SCAN", "starting_structure": "a guess, made by putting other elements into a known structure and scaling its cell"}, "values": {"anisotropy_constant_MJ_per_m3": 0.005, "anisotropy_energy_meV_per_magnetic_atom": 0.0019, "easy_axis": "b", "hard_axis": "a", "direction_is_clear_of_the_k_point_error": false, "orbital_moments_μB": {"spins along b": {"V": -0.024}, "spins along c": {"V": -0.019}}}, "ground_state": {"method": "r²SCAN", "program": "dft", "energy_above_hull_meV_per_atom": 104, "magnetic_order": "antiferromagnetic"}, "notes_on_the_results": {"notes": ["In the calculated order, spins are opposed in all of the V–V pairs at 2.68 Å. The real crystal's pattern can be another.", "Spin–orbit coupling is added to the collinear state by second variation. In r²SCAN the spin moments within atomic spheres are V ±2.06, Sb ±0.04 μB.", "The easiest direction comes out as b. Spins along c cost 0.0019 meV per magnetic atom more, and along a, the hardest, 0.0086. The barrier between the first two is K = 0.0050 MJ/m³, to within about 0.0252 from the k-points and how they are summed. K is too near its error, so which direction is easier isn't settled.", "In meV per magnetic atom, the energy along c less that along b is made of +0.0256 from spin–orbit coupling in second variation with smearing, −0.0058 from removing the smearing and −0.0178 from the dipolar fields between the atoms (without a sample's shape). Half the change in each element's spin–orbit energy is Sc +0.0042, V +0.0120, Sb +0.0078. That splits what two elements cause together equally between them, and would add up to the first part if second order were exact.", "Orbital moments are means over a site's atoms, projected on orthogonalised (Löwdin) atomic orbitals, in second variation, and positive where parallel to the atom's spin.", "The dipolar part is summed over the spin density of the run without spin–orbit coupling. It leaves out each atom's field on itself, taking an atom to be all the points that lie nearest to it. With touching spheres as the atoms, it would be −0.0204 meV per magnetic atom, in place of −0.0178.", "In its projected form, r²SCAN sees the spin density only along the direction that is being tested, so a tilt of the spins away from that direction has no exchange field. Symmetry lets the spins cant when they lie along some of these directions. The projected form leaves out the energy of that canting, which can exceed the whole anisotropy, and reverse its sign.", "The finest k-mesh has 2,000 points. The directions' energies are summed on it by tetrahedra, which have no smearing but converge more slowly with the k-mesh. The density, the spin and orbital moments and the elements' shares have a Gaussian smearing of 0.1 eV. The PAW data and the cutoff, of 429 eV, are the defaults of the DFT code.", "The remaining notes are on the crystal's structure and ground state.", "Only some starts reach its moments, and DFT often gives such a metal moments that the real one lacks, so this one's may not be real."]}, "run_times": {"this_property": ["r²SCAN single point (12 atoms, 250 k-points, spin-polarised): 54 s on 8 vCPUs (Intel Xeon).", "NumPy and SciPy, dipolar sum over the spin density: 7 s on 8 vCPUs (Intel Xeon).", "r²SCAN single point with force-theorem magnetic anisotropy, continued from the converged state (12 atoms, 250 k-points, 2,000-point k-mesh for the non-self-consistent bands, spin-polarised): 9.4 min on 8 vCPUs (Intel Xeon).", "Together these used 83 vCPU-minutes."]}}